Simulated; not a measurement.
{"formula": "Ni8In2Bi", "space_group": "P4/mmm", "property": "orbital make-up of the electronic states", "method": {"name": "r²SCAN, with Löwdin's projections of the states", "program": "our DFT code", "known_error": "In our tests on 61 crystals, our DFT code and VASP agreed within 0.05 eV on a centre and 1 point on a share nine times in ten, but another choice of orbitals often changes a share by 10 to 60% of itself, and typically moves a centre by 0.1 eV, or by 0.3 for an early metal's d and 0.7 for a metal's p."}, "notes": ["Our DFT code projects the states on free atoms' orbitals, made orthogonal by Löwdin's method, and our own script averages over energy, so counts and shares are approximate.", "A shell's centre is the mean energy of the middle 80% of its filled states, over all its element's atoms, and its marks are the means around their 10% and 90% points. Its count includes its share of the bonds, so a formally empty shell has one too.", "Energies are from the Fermi level, and states are counted down to −12 eV, or −17 for In 5s, In 5p, Bi 6s and Bi 6p. A shell may have gaps between its marks, so its centre is a mean and needn't be a level. Weight in a distant band can pull a mark far out, and the centre too.", "Densities of states are of both spins, and are converged to about 5%, except beside narrow peaks and in dips. Those at the Fermi level are averaged over about 0.1 eV, so beside a steep edge they take in its tail.", "The rest of the states lies in shells that aren't named, such as most elements' outer s, or in no orbital, as between the atoms. Most metals' empty p shells aren't projected on, so their neighbours' counts and shares take in part of that weight.", "These states are calculated without spin–orbit coupling, which would split Bi 6p and In 5p."], "caution": "The crystal's structure or ground state is in some doubt; see the notes after the results.", "structure": {"cell": {"a": 3.699, "c": 11.073}, "sites": [["Ni", "2e", 0, 0.5, 0.5], ["Ni", "2g", 0, 0, 0.3355], ["Ni", "4i", 0, 0.5, 0.1695], ["In", "2h", 0.5, 0.5, 0.3334], ["Bi", "1a", 0, 0, 0]], "relaxed_in": "r²SCAN", "starting_structure": "a guess, made by putting other elements into a structure that a learned potential had relaxed, and scaling its cell"}, "values": {"filled_shells": {"Ni 3d": {"electrons_per_atom": 8.9, "centre_eV": -1.69, "lower_mark_eV": -3.2, "upper_mark_eV": -0.6}, "In 5s": {"electrons_per_atom": 1.3, "centre_eV": -6.83, "lower_mark_eV": -9.0, "upper_mark_eV": -2.5}, "In 5p": {"electrons_per_atom": 2.5, "centre_eV": -4.02, "lower_mark_eV": -7.0, "upper_mark_eV": -1.7}, "Bi 6s": {"electrons_per_atom": 1.7, "centre_eV": -11.78, "lower_mark_eV": -12.7, "upper_mark_eV": -7.1}, "Bi 6p": {"electrons_per_atom": 3.6, "centre_eV": -3.87, "lower_mark_eV": -5.8, "upper_mark_eV": -1.2}}, "states_at_the_fermi_level_per_eV_per_atom": 0.63, "mean_states_per_eV_per_atom_in_ranges_from_the_fermi_level": {"−1.5 to 0 eV": 2.2, "−0.3 to 0 eV": 0.62, "0 to 0.3 eV": 0.58, "0 to 1.5 eV": 0.46}, "shares_at_the_fermi_level_percent": {"Ni 3d": 85, "In 5p": 4, "Bi 6p": 4, "In 5s": 2, "the rest": 5}, "states_at_the_fermi_level_per_eV_per_atom_of_its_element": {"Ni 3d": 0.73, "In 5s": 0.072, "In 5p": 0.16, "Bi 6s": 0.02, "Bi 6p": 0.24}}, "ground_state": {"method": "r²SCAN", "program": "our DFT code", "energy_above_hull_meV_per_atom": 123, "magnetic_order": "antiferromagnetic", "kind_of_order_is_decided_in_this_method": false}, "notes_on_the_results": {"notes": ["Within 1.5 eV of the Fermi level the density of states, per eV and atom and averaged over about 0.1 eV, is highest (3.88) at −1.10 eV. It stays above half of that from −1.88 to −0.58 eV, which reaches beyond those 1.5 eV. Within 1.5 eV of the Fermi level it is lowest (0.34) at +1.45 eV.", "The remaining notes are on the crystal's structure and ground state.", "The magnetic order is undecided, since the lowest states are too close to rank with confidence. DFT often gives a metal weak moments that the real one lacks, so this one's may not be real."]}, "run_times": {"this_property": ["Our DFT code, r²SCAN single point with density of states (22 atoms, 300 k-points, 972-point k-mesh for the density of states, spin-polarised): 1.8 min on 16 vCPUs (AMD EPYC)."]}}